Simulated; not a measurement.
{"title": "Rh dissolved in TaB₂", "series": ["Guests in TaB₂, between the sites", "Guests in TaB₂, on the B site", "Guests in TaB₂, on the Ta site", "Rh in conducting borides, oxides and phosphides, between the sites", "Rh in conducting borides, oxides and phosphides, on a metal's site", "Rh in conducting borides, oxides and phosphides, on a non-metal's site"], "method": "Plane-wave PAW DFT in our DFT code, in a neutral periodic cell of the ideal crystal, of fixed size, at 0 K, with no zero-point energy or spin–orbit coupling. The learned potentials PET-MAD-S 1.6 and PET-OMat-S 1.0 proposed starting structures, and give none of the values. r²SCAN relaxed them with quicker settings: a 2×2×2 k-mesh, a smearing of 0.2 eV, coarser grids, larger cores for a host's late metals, and plane waves that fade out around 390 eV. r²SCAN's energies are single points at those structures, on a 6×6×5 mesh (interpolated from a coarser one) with that cutoff at 450 eV and a search for lower electronic and magnetic states, and are extrapolated from a smearing of 0.1 eV to none. PBEsol, RPBE and optB86b-vdW gave single points on the coarse mesh, with spin only where r²SCAN has moments and with those structures stretched to each one's own lattice, and take r²SCAN's correction for the mesh. Tantalum has 13 valence electrons.", "definitions": "A solution energy is that of putting one guest atom in the crystal, and is positive where that costs energy. The guest comes from face-centred cubic Rh. A removed host atom joins its own pure element (body-centred cubic Ta; α-rhombohedral B), so energies for different sites aren't for one equilibrium. A relaxation volume is by how much the defect would swell the crystal at a fixed shape (which the bulk modulus also assumes), from the cell's pressure. The strain energy is roughly what that swelling would take off the solution energy, and hasn't been taken off.", "known_errors": "These solution energies haven't been checked against measurements. In tests, a final mesh 1.6 times as dense moved 9 solution energies by 0.03 eV on average (0.9% of their size, and 0.06 eV at most). Cells of twice the size moved 15 solution energies by 0.05 eV on average (1.4% of their size, and 0.19 eV at most). VASP in our DFT code's place moved 9 solution energies by 0.01 eV on average (0.3% of their size, and 0.03 eV at most).", "host": {"name": "TaB₂", "structure": "AlB₂ type", "space_group": "P6/mmm (191)", "r²SCAN lattice constants, Å": [3.09, 3.09, 3.304], "r²SCAN bulk modulus, GPa": 315, "supercell": "192 sites, at least 12.36 Å from their images", "formation energy, eV per atom": {"r²SCAN": -0.68, "PBEsol": -0.71, "RPBE": -0.63, "optB86b-vdW": -0.66}, "r²SCAN mean Bader charges, e": {"Ta": 1.52, "B": -0.76}}, "sites": {"on the Ta site": {"solution energy, eV": {"against pure Ta": {"r²SCAN": 1.72, "PBEsol": 1.97, "RPBE": 1.59, "optB86b-vdW": 1.81}}, "agreement": "r²SCAN, PBEsol, RPBE and optB86b-vdW put it from 1.59 to 1.97 eV, a spread of 22% of r²SCAN's value.", "in r²SCAN": {"guest's nearest atoms' distances, Å": {"B": [2.14, 2.14, 2.14, 2.14, 2.15, 2.15]}, "guest's Bader charge, e": -0.15, "guest's Bader volume, Å³": 13.3, "guest's moment, μB": 0.0, "relaxation volume, Å³": 2.4, "those distances in the perfect crystal, Å": {"B": [2.43, 2.43, 2.43, 2.43, 2.43, 2.43, 2.43, 2.43, 2.43, 2.43, 2.43, 2.43], "Ta": [3.09, 3.09, 3.09, 3.09, 3.09, 3.09]}, "guest's distance from the site, Å": 0.6, "largest move of a host atom, Å": 0.09, "strain energy of the fixed cell, eV": 0.0, "atoms around the guest (x y z from it, Å)": "B -1.58 -0.91 -1.12; B -1.58 0.92 -1.12; B 0.00 -1.83 -1.12; B 1.59 -0.91 -1.12; B 1.59 0.92 -1.12; B 0.00 1.83 -1.12; Ta 0.00 0.00 -2.80; B 0.00 -1.75 2.24; B 0.00 1.76 2.24; B -1.52 -0.88 2.24; B 1.52 -0.88 2.24; B -1.52 0.88 2.24; B 1.52 0.88 2.24; Ta -1.54 -2.66 0.61; Ta 1.55 -2.66 0.61; Ta -3.08 0.00 0.60; Ta -1.54 2.67 0.61; Ta 3.09 0.00 0.60; Ta 1.55 2.67 0.61"}}, "on the B site": {"solution energy, eV": {"against pure B": {"r²SCAN": 1.11, "PBEsol": 1.4, "RPBE": 1.12, "optB86b-vdW": 1.29}}, "agreement": "r²SCAN, PBEsol, RPBE and optB86b-vdW put it from 1.11 to 1.40 eV, a spread of 26% of r²SCAN's value.", "in r²SCAN": {"guest's nearest atoms' distances, Å": {"B": [1.98, 1.98, 1.98]}, "guest's Bader charge, e": -1.38, "guest's Bader volume, Å³": 14.8, "guest's moment, μB": 0.0, "relaxation volume, Å³": 14.2, "those distances in the perfect crystal, Å": {"B": [1.78, 1.78, 1.78]}, "guest's distance from the site, Å": 0.0, "largest move of a host atom, Å": 0.19, "strain energy of the fixed cell, eV": 0.11, "atoms around the guest (x y z from it, Å)": "B -1.71 0.98 0.00; B 1.71 0.98 0.00; B 0.00 -1.98 0.00; Ta 0.00 1.88 1.79; Ta 0.00 1.88 -1.79; Ta -1.62 -0.95 -1.78; Ta -1.63 -0.95 1.78; Ta 1.63 -0.95 1.78; Ta 1.63 -0.95 -1.78; B -1.57 2.69 0.00; B 1.57 2.69 0.00; B -3.12 0.00 0.00; B 3.12 0.00 0.00; B -1.56 -2.71 0.00; B 1.56 -2.71 0.00; B 0.00 -0.01 3.30; B 0.00 -0.01 -3.30"}}, "added, as an interstitial": {"solution energy, eV": {"r²SCAN": 5.58, "PBEsol": 5.83, "RPBE": 5.34, "optB86b-vdW": 5.58}, "agreement": "r²SCAN, PBEsol, RPBE and optB86b-vdW put it from 5.34 to 5.83 eV, a spread of 9% of r²SCAN's value.", "in r²SCAN": {"form": "The guest is on a site of B, 0.04 Å from its centre. Empty or shared site: B (1.7 Å from the guest). An atom of B (2.0 Å from the guest) lies off the sites, 1.55 Å from an atom of B. An atom of B (2.0 Å from the guest) lies off the sites, 1.55 Å from an atom of B.", "guest's nearest atoms' distances, Å": {"B": [1.99, 1.99, 2.04, 2.04]}, "guest's moment, μB": 0.0, "relaxation volume, Å³": 24.2, "atoms around the guest (x y z from it, Å)": "B -1.69 1.04 0.00; B 1.69 1.04 0.00; B 0.00 -1.89 0.77; B 0.00 -1.89 -0.77; Ta 0.00 1.90 -1.79; Ta 0.00 1.90 1.79; Ta -1.65 -0.87 1.87; Ta 1.65 -0.87 1.87; Ta 1.65 -0.87 -1.87; Ta -1.65 -0.87 -1.87; B 1.42 -2.61 0.00; B -1.42 -2.61 0.00; B 3.10 0.04 0.00; B -3.10 0.04 0.00; B 1.56 2.74 0.00; B -1.56 2.74 0.00; B 0.00 0.04 3.35; B 0.00 0.04 -3.35; B 3.03 -1.73 0.00; B -3.03 -1.73 0.00", "strain energy of the fixed cell, eV": 0.33}}}, "notes_on_the_results": {"doubts": ["In r²SCAN this ideal crystal would gain by forming vacancies at any chemical potentials, so a real one probably differs from it, and nothing is given for an equilibrium."]}, "run_times": ["r²SCAN relaxation of the perfect supercell, in our DFT code (192 atoms): 106 s on 16 vCPUs (AMD EPYC).", "r²SCAN single points at the full cutoff, on the fine mesh with a search for lower electronic states, and on the coarse mesh, in our DFT code (192 atoms): 583 s on 16 vCPUs (AMD EPYC).", "single points in PBEsol, RPBE, optB86b-vdW, in our DFT code (192 atoms): 155 s on 8 vCPUs (AMD EPYC).", "relaxations of a reference crystal or molecule in each functional, in our DFT code, 8 runs (1 to 36 atoms): 5 to 37 s each on 8 vCPUs (AMD EPYC).", "a search for single sites' forms with the learned potential PET-OMat-S 1.0, which only proposes structures, 2 runs (192 atoms): 64 to 100 s each on 4 vCPUs (Intel Xeon).", "r²SCAN relaxations of one site, in our DFT code, 2 runs (192 atoms): 308 to 592 s each on 8 vCPUs (AMD EPYC 9755).", "r²SCAN single points at the full cutoff, on the fine mesh with a search for lower electronic states, and on the coarse mesh, in our DFT code, 7 runs (192 to 193 atoms): 34 to 45 s each on one H100.", "single points in PBEsol, RPBE, optB86b-vdW, in our DFT code, 3 runs (192 to 193 atoms): 11 to 34 s each on one H100.", "a search for forms and paths with the learned potential PET-OMat-S 1.0, which only proposes structures (193 atoms): 5,731 s on 8 vCPUs (AMD EPYC).", "a stretch of the search for the lowest path, which is many r²SCAN relaxations and elastic bands, in our DFT code, 2 runs (193 atoms): 1,179 to 1,454 s each on one H100.", "a search for forms and paths with the learned potential PET-MAD-S 1.6, which only proposes structures (193 atoms): 6,737 s on 8 vCPUs (AMD EPYC)."]}